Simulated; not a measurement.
{"series": "Reactions with SiH3N(CH3)2 in the gas: exchange of ligands, by its Si–N(CH3)2, at a precursor's F", "what_changes": "the precursor, which may be a fragment of one or the product of its earlier exchanges, and may never have been made", "about": "These values are gathered from the members' own records, and the series may have further members that aren't given here. A pair of members is compared in the methods that have both. The methods disagree on it if two put it in opposite orders, each by more than any stated margin, and it's otherwise too close to tell if one is within that margin. Signs are counted likewise. A percentage is null where the mean size is within the margin. Agreement between methods doesn't show that they're right.", "quantities": [{"quantity": "the reaction's enthalpy at 298 K, in kJ/mol", "methods_and_checks": ["Single points in def2-TZVPD in PySCF, on ωB97X-D3(BJ) structures (or in a few cases ωB97X-V's) that the learned potential OrbMol-v2 proposed, with harmonic thermal terms. Each is one reaction of free molecules in the gas, which was listed by rule, and the pair may react faster in another way. Against measurements on small molecules, ωB97M-V missed three of our five marks. Its reaction enthalpies are off by 7 kJ/mol on average (8%) in 27 cases with no transition metal, which passed, and by 20 (24%) in 14 with one, which missed. Its 16 rates of abstraction are off threefold on average, which passed. Its 12 other rates are off twentyfold, and their changes between like cases by 106%, which missed. The worst are its only two of transition metals: Ti(NMe2)4 with NH3 is ten million times too slow, for no known reason, and Fe(CO)4 with H2, which changes spin, 20,000 times too fast. Its 20 activation energies are off by 7 kJ/mol (42%), which missed. In that order CCSD(T), which lacks that Ti case, is off by 6%, 16%, elevenfold, eightfold and 21%. Four more cases have no calculated rate. Nearly all the rates are of silanes and germanes, and none is of Mo, W, Ru, Rh or Ir, nor of an exchange between centres, a silylation, an addition to an oxo or a transfer of O."], "members": [{"member": "AlF3 + SiH3N(CH3)2 → Al(N(CH3)2)F2 + SiH3F", "note": "Its own record has doubts.", "ωB97M-V": -0.3, "PW6B95-D3(BJ)": -1.1, "PBE0-D3(BJ)": 1.4, "r²SCAN-D4": -0.8}, {"member": "GaF3 + SiH3N(CH3)2 → Ga(N(CH3)2)F2 + SiH3F", "ωB97M-V": -56.8, "PW6B95-D3(BJ)": -57.4, "PBE0-D3(BJ)": -54.3, "r²SCAN-D4": -57.5}, {"member": "HfF4 + SiH3N(CH3)2 → Hf(N(CH3)2)F3 + SiH3F", "note": "Its own record has doubts.", "ωB97M-V": 25.4, "PW6B95-D3(BJ)": 21.6, "PBE0-D3(BJ)": 24.9, "r²SCAN-D4": 24.5}, {"member": "InF3 + SiH3N(CH3)2 → In(N(CH3)2)F2 + SiH3F", "ωB97M-V": -49.2, "PW6B95-D3(BJ)": -50.5, "PBE0-D3(BJ)": -47.6, "r²SCAN-D4": -48.6}, {"member": "IrF6 + SiH3N(CH3)2 → Ir(N(CH3)2)F5 + SiH3F (IrF6 as a quartet)", "note": "Its own record has doubts.", "ωB97M-V": -269.6, "PW6B95-D3(BJ)": -264.8, "PBE0-D3(BJ)": -247.7, "r²SCAN-D4": -226.7}, {"member": "MoF5 + SiH3N(CH3)2 → Mo(N(CH3)2)F4 + SiH3F", "note": "Its own record has doubts.", "ωB97M-V": -127.5, "PW6B95-D3(BJ)": -135.5, "PBE0-D3(BJ)": -129.5, "r²SCAN-D4": -128.3}, {"member": "MoF6 + SiH3N(CH3)2 → Mo(N(CH3)2)F5 + SiH3F", "note": "Its own record has doubts.", "ωB97M-V": -88.8, "PW6B95-D3(BJ)": -101.1, "PBE0-D3(BJ)": -90.6, "r²SCAN-D4": -87.4}, {"member": "MoO2F2 + SiH3N(CH3)2 → MoO2(N(CH3)2)F + SiH3F", "note": "Its own record has doubts.", "ωB97M-V": -59.8, "PW6B95-D3(BJ)": -66.6, "PBE0-D3(BJ)": -63.3, "r²SCAN-D4": -62.2}, {"member": "MoOF4 + SiH3N(CH3)2 → MoO(N(CH3)2)F3 + SiH3F", "note": "Its own record has doubts.", "ωB97M-V": -69.3, "PW6B95-D3(BJ)": -79.6, "PBE0-D3(BJ)": -74.1, "r²SCAN-D4": -70.5}, {"member": "NbF5 + SiH3N(CH3)2 → Nb(N(CH3)2)F4 + SiH3F", "ωB97M-V": -35.1, "PW6B95-D3(BJ)": -41.5, "PBE0-D3(BJ)": -35.7, "r²SCAN-D4": -34.3}, {"member": "PtF6 + SiH3N(CH3)2 → Pt(N(CH3)2)F5 + SiH3F (PtF6 as a triplet)", "note": "Its own record has doubts.", "ωB97M-V": -407.2, "PW6B95-D3(BJ)": -397.6, "PBE0-D3(BJ)": -379.8, "r²SCAN-D4": -354.1}, {"member": "ReF6 + SiH3N(CH3)2 → Re(N(CH3)2)F5 + SiH3F", "note": "Its own record has doubts.", "ωB97M-V": -155.5, "PW6B95-D3(BJ)": -164.3, "PBE0-D3(BJ)": -156.8, "r²SCAN-D4": -155.9}, {"member": "RhF6 + SiH3N(CH3)2 → Rh(N(CH3)2)F5 + SiH3F (RhF6 as a quartet)", "note": "Its own record has doubts.", "ωB97M-V": -376.7, "PW6B95-D3(BJ)": -363.1, "PBE0-D3(BJ)": -342.7, "r²SCAN-D4": -297.1}, {"member": "RuF5 + SiH3N(CH3)2 → Ru(N(CH3)2)F4 + SiH3F (RuF5 as a quartet)", "note": "Its own record has doubts.", "ωB97M-V": -231.8, "PW6B95-D3(BJ)": -236.1, "PBE0-D3(BJ)": -220.1, "r²SCAN-D4": -202.0}, {"member": "RuOF4 + SiH3N(CH3)2 → RuO(N(CH3)2)F3 + SiH3F", "note": "Its own record has doubts.", "ωB97M-V": -179.4, "PW6B95-D3(BJ)": -191.3, "PBE0-D3(BJ)": -184.4, "r²SCAN-D4": -185.6}, {"member": "SiF4 + SiH3N(CH3)2 → SiF3N(CH3)2 + SiH3F", "ωB97M-V": -15.3, "PW6B95-D3(BJ)": -15.3, "PBE0-D3(BJ)": -12.9, "r²SCAN-D4": -12.1}, {"member": "TaF5 + SiH3N(CH3)2 → Ta(N(CH3)2)F4 + SiH3F", "note": "Its own record has doubts.", "ωB97M-V": -28.0, "PW6B95-D3(BJ)": -33.0, "PBE0-D3(BJ)": -27.3, "r²SCAN-D4": -25.8}, {"member": "TiF4 + SiH3N(CH3)2 → Ti(N(CH3)2)F3 + SiH3F", "note": "Its own record has doubts.", "ωB97M-V": -6.2, "PW6B95-D3(BJ)": -12.6, "PBE0-D3(BJ)": -6.8, "r²SCAN-D4": -7.7}, {"member": "WF6 + SiH3N(CH3)2 → W(N(CH3)2)F5 + SiH3F", "ωB97M-V": -58.2, "PW6B95-D3(BJ)": -68.2, "PBE0-D3(BJ)": -60.1, "r²SCAN-D4": -58.9}, {"member": "WOF4 + SiH3N(CH3)2 → WO(N(CH3)2)F3 + SiH3F", "note": "Its own record has doubts.", "ωB97M-V": -49.6, "PW6B95-D3(BJ)": -58.2, "PBE0-D3(BJ)": -53.9, "r²SCAN-D4": -51.2}, {"member": "ZrF4 + SiH3N(CH3)2 → Zr(N(CH3)2)F3 + SiH3F", "note": "Its own record has doubts.", "ωB97M-V": 24.3, "PW6B95-D3(BJ)": 19.2, "PBE0-D3(BJ)": 22.6, "r²SCAN-D4": 21.9}], "agreement": {"margin": 4.0, "all methods": {"on_each_member's_sign": {"agree": 20, "disagree": 0, "too_close_to_tell": 1}, "on_each_pair's_order": {"agree": 203, "disagree": 0, "too_close_to_tell": 7}}, "PW6B95-D3(BJ) against ωB97M-V": {"on_each_member's_sign": {"agree": 20, "disagree": 0, "too_close_to_tell": 1}, "on_each_pair's_order": {"agree": 203, "disagree": 0, "too_close_to_tell": 7}, "mean_difference": -3.92, "mean_absolute_difference_as_percent_of_the_mean_size": 6.0, "mean_absolute_difference_in_changes_between_members_as_percent_of_their_mean_size": 5.6}, "PBE0-D3(BJ) against ωB97M-V": {"on_each_member's_sign": {"agree": 20, "disagree": 0, "too_close_to_tell": 1}, "on_each_pair's_order": {"agree": 204, "disagree": 0, "too_close_to_tell": 6}, "mean_difference": 3.61, "mean_absolute_difference_as_percent_of_the_mean_size": 5.7, "mean_absolute_difference_in_changes_between_members_as_percent_of_their_mean_size": 7.8}, "r²SCAN-D4 against ωB97M-V": {"on_each_member's_sign": {"agree": 20, "disagree": 0, "too_close_to_tell": 1}, "on_each_pair's_order": {"agree": 205, "disagree": 0, "too_close_to_tell": 5}, "mean_difference": 9.25, "mean_absolute_difference_as_percent_of_the_mean_size": 10.1, "mean_absolute_difference_in_changes_between_members_as_percent_of_their_mean_size": 14.5}}}, {"quantity": "the enthalpy of the fastest path's highest saddle over the free reactants at 298 K, in kJ/mol", "methods_and_checks": ["Single points in def2-TZVPD in PySCF, on ωB97X-D3(BJ) structures (or in a few cases ωB97X-V's) that the learned potential OrbMol-v2 proposed, with harmonic thermal terms. Each is one reaction of free molecules in the gas, which was listed by rule, and the pair may react faster in another way. Against measurements on small molecules, ωB97M-V missed three of our five marks. Its reaction enthalpies are off by 7 kJ/mol on average (8%) in 27 cases with no transition metal, which passed, and by 20 (24%) in 14 with one, which missed. Its 16 rates of abstraction are off threefold on average, which passed. Its 12 other rates are off twentyfold, and their changes between like cases by 106%, which missed. The worst are its only two of transition metals: Ti(NMe2)4 with NH3 is ten million times too slow, for no known reason, and Fe(CO)4 with H2, which changes spin, 20,000 times too fast. Its 20 activation energies are off by 7 kJ/mol (42%), which missed. In that order CCSD(T), which lacks that Ti case, is off by 6%, 16%, elevenfold, eightfold and 21%. Four more cases have no calculated rate. Nearly all the rates are of silanes and germanes, and none is of Mo, W, Ru, Rh or Ir, nor of an exchange between centres, a silylation, an addition to an oxo or a transfer of O."], "members": [{"member": "IrF6 + SiH3N(CH3)2 → Ir(N(CH3)2)F5 + SiH3F (IrF6 as a quartet)", "note": "Its own record has doubts.", "ωB97M-V": -68.2, "PW6B95-D3(BJ)": -56.1, "PBE0-D3(BJ)": -29.5, "r²SCAN-D4": -11.9}, {"member": "MoF5 + SiH3N(CH3)2 → Mo(N(CH3)2)F4 + SiH3F", "note": "Its own record has doubts.", "ωB97M-V": -67.1, "PW6B95-D3(BJ)": -65.5, "PBE0-D3(BJ)": -57.2, "r²SCAN-D4": -67.3}, {"member": "MoF6 + SiH3N(CH3)2 → Mo(N(CH3)2)F5 + SiH3F", "note": "Its own record has doubts.", "ωB97M-V": -5.2, "PW6B95-D3(BJ)": -12.4, "PBE0-D3(BJ)": 4.0, "r²SCAN-D4": -5.6}, {"member": "MoO2F2 + SiH3N(CH3)2 → MoO2(N(CH3)2)F + SiH3F", "note": "Its own record has doubts.", "ωB97M-V": -30.6, "PW6B95-D3(BJ)": -31.0, "PBE0-D3(BJ)": -28.0, "r²SCAN-D4": -31.7}, {"member": "MoOF4 + SiH3N(CH3)2 → MoO(N(CH3)2)F3 + SiH3F", "note": "Its own record has doubts.", "ωB97M-V": -26.5, "PW6B95-D3(BJ)": -25.5, "PBE0-D3(BJ)": -17.3, "r²SCAN-D4": -21.2}, {"member": "RuF5 + SiH3N(CH3)2 → Ru(N(CH3)2)F4 + SiH3F (RuF5 as a quartet)", "note": "Its own record has doubts.", "ωB97M-V": -168.2, "PW6B95-D3(BJ)": -165.4, "PBE0-D3(BJ)": -158.5, "r²SCAN-D4": -169.5}, {"member": "RuOF4 + SiH3N(CH3)2 → RuO(N(CH3)2)F3 + SiH3F", "note": "Its own record has doubts.", "ωB97M-V": -99.7, "PW6B95-D3(BJ)": -99.1, "PBE0-D3(BJ)": -90.6, "r²SCAN-D4": -103.6}, {"member": "SiF4 + SiH3N(CH3)2 → SiF3N(CH3)2 + SiH3F", "ωB97M-V": 30.8, "PW6B95-D3(BJ)": 33.4, "PBE0-D3(BJ)": 36.8, "r²SCAN-D4": 32.5}, {"member": "TaF5 + SiH3N(CH3)2 → Ta(N(CH3)2)F4 + SiH3F", "note": "Its own record has doubts.", "ωB97M-V": -31.3, "PW6B95-D3(BJ)": -29.6, "PBE0-D3(BJ)": -19.6, "r²SCAN-D4": -24.4}, {"member": "TiF4 + SiH3N(CH3)2 → Ti(N(CH3)2)F3 + SiH3F", "note": "Its own record has doubts.", "ωB97M-V": -0.1, "PW6B95-D3(BJ)": -1.6, "PBE0-D3(BJ)": 3.1, "r²SCAN-D4": -4.4}, {"member": "WOF4 + SiH3N(CH3)2 → WO(N(CH3)2)F3 + SiH3F", "note": "Its own record has doubts.", "ωB97M-V": -30.9, "PW6B95-D3(BJ)": -28.0, "PBE0-D3(BJ)": -20.2, "r²SCAN-D4": -23.7}, {"member": "ZrF4 + SiH3N(CH3)2 → Zr(N(CH3)2)F3 + SiH3F", "note": "Its own record has doubts.", "ωB97M-V": -2.2, "PW6B95-D3(BJ)": -3.0, "PBE0-D3(BJ)": 1.6, "r²SCAN-D4": -3.5}], "agreement": {"margin": 4.0, "all methods": {"on_each_member's_sign": {"agree": 9, "disagree": 0, "too_close_to_tell": 3}, "on_each_pair's_order": {"agree": 53, "disagree": 4, "too_close_to_tell": 9}}, "PW6B95-D3(BJ) against ωB97M-V": {"on_each_member's_sign": {"agree": 10, "disagree": 0, "too_close_to_tell": 2}, "on_each_pair's_order": {"agree": 59, "disagree": 0, "too_close_to_tell": 7}, "mean_difference": 1.28, "mean_absolute_difference_as_percent_of_the_mean_size": 6.3, "mean_absolute_difference_in_changes_between_members_as_percent_of_their_mean_size": 7.6}, "PBE0-D3(BJ) against ωB97M-V": {"on_each_member's_sign": {"agree": 9, "disagree": 0, "too_close_to_tell": 3}, "on_each_pair's_order": {"agree": 56, "disagree": 0, "too_close_to_tell": 10}, "mean_difference": 10.3, "mean_absolute_difference_as_percent_of_the_mean_size": 22.1, "mean_absolute_difference_in_changes_between_members_as_percent_of_their_mean_size": 14.0}, "r²SCAN-D4 against ωB97M-V": {"on_each_member's_sign": {"agree": 10, "disagree": 0, "too_close_to_tell": 2}, "on_each_pair's_order": {"agree": 53, "disagree": 4, "too_close_to_tell": 9}, "mean_difference": 5.41, "mean_absolute_difference_as_percent_of_the_mean_size": 16.0, "mean_absolute_difference_in_changes_between_members_as_percent_of_their_mean_size": 22.4}}}]}